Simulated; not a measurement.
{"series": "Thermal ALD on RuAl(100) from Ru(tmm)(CO)3", "what_changes": "the co-reactant", "about": "These values are gathered from the members' own records, and the series may have further members that aren't given here. A pair of members is compared in the methods that have both. The methods disagree on it if two put it in opposite orders, each by more than any stated margin, and it's otherwise too close to tell if one is within that margin. Signs are counted likewise. A percentage is null where the mean size is within the margin. Agreement between methods doesn't show that they're right.", "quantities": [{"quantity": "the width of the film's window of self-limited growth up to 400 °C, in K (25 for each temperature in it)", "methods_and_checks": ["Our own mean-field simulations of thermal ALD on one face of the film, every 25 °C from 50 to 650 °C, with rate constants from plane-wave DFT: rev-vdW-DF2's structures and vibrations, and each functional's single points. Doses are 10 Pa of the precursor for 2 s and 100 Pa of each co-reactant for 10 s. optB88-vdW is close kin to rev-vdW-DF2, and RPBE has no dispersion, which can give a molecule a false barrier to landing. The model has only the film's own surface and buries free carbon only where a quantity says so, so it can miss the decomposition that ends a real window. It assumes that by-products never return, so that an uphill cycle can run, that a dose of Si or B limits itself, and that just one layer of a compound film can react in a cycle, and mixes freely. It also assumes that H and a co-reactant's own species don't crowd the precursor's, though in DFT's layers they do. Many windows rest on that, so a note gives rev-vdW-DF2's value with shared crowding where it differs. Each cycle has its own list of steps, whose choice can change a carbon-bearing precursor's growth hundreds of times, and decide whether there is any. A full layer can jam, since a step's products need their whole size in it, which can give a false lack of growth. Growth can be very sensitive to those sizes: making one residue 7% smaller cut one cycle's a hundredfold, and giving fragments that differ only in H their own sizes, in place of one, moved some onsets by over 200 K, in several functionals alike. Growth counts as the film's where it's near its composition, the precursor doesn't go on depositing with its residues, and no one foreign solid stays favoured, with over one atom a nm² of its foreign elements on the face, through all the doses (in unlimited growth, the precursor's) of the last cycle, or of most of the last ones where they swing. One usually is after some dose, so a real film may be impure. Growth doesn't count as self-limited where a longer dose of the precursor, or of a co-reactant with Al or Zn, was found to raise the deposit steeply, to several layers. All four functionals put every checked deposition from a halide, a carbonyl or RuO4 too far uphill, by about half of its enthalpy's mean size, so a lack of growth, or etching, may be false even where they agree. This model missed our pass mark against published processes (70% of each outcome right, and temperatures within 50 K, better than guessing their median and 75% in order). So did an earlier version, whose cases guided its changes. It ran at its own doses, on flat faces, and is fitted to no case, but wasn't built blind to any. Growth counted, self-limited or not, at any temperature that the paper tried, unless one foreign solid stayed favoured. The figures are rev-vdW-DF2's. Its new cases are too few for a pass. Of 6 processes that grew the metal, it grew it in 3, but all of those are just old cases with one more dose. In 6 that grew an oxide or a nitride, it grew no metal, but nothing else either. For 7 precursors, its temperatures of decomposition were a mean 219 K from the published ones (42% of the absolute temperature; +162 K with its sign), or 120 K (23%; +40 K) if their carbon can become graphite, against 85 K for guessing their median. Many of the published ones are only upper bounds, and one is disputed. On the old cases, which are no test of the changes, it grew the metal in 19 of the 24 that did (RPBE in 4, and rev-vdW-DF2 in 2 if every adsorbate crowds every other), and wrongly in 3 of the 11 that didn't. It was off by 78 K (16%; +58 K) in 18 lowest reported temperatures of growth, against 47 K for guessing, and by 267 K (50%; +255 K) in 8 of decomposition, or 126 K (24%; +37 K) with graphite, against 86 K. Temperatures outside 50 to 650 °C count as those ends, and without graphite 9 of the 15 precursors didn't decompose below 650 °C. Most of the processes that grew the metal burn the ligands of Ru, Rh or Ir, and none confirms the model's growth from a chloride, or of a silicide or an aluminide. The model also missed our pass mark on published processes for Co, Cu, Ni, Pt, W and four nitrides, with no silicide or aluminide among them. They were listed beforehand, but the model was then changed after runs on closely related cycles, and a few weren't calculated. In rev-vdW-DF2 it grew the metal in 13 of 15 that did (7 if every adsorbate crowds every other, and 4 in RPBE), though two of those were only a Cu precursor's own decomposition. The count stayed at 13 until more of nitrogen's steps were added, which made it 14, but that came after these results had been seen, so the gain is no test. It grew the metal in just 2 of 12 more that had been set aside as poorer tests. It grew a conducting nitride in 2 of 10 that did, and only from 450 °C. Of 28 that gave an oxide, another nitride or nothing, it wrongly grew the conductor in 11 (4 with that crowding), and nothing in 14. With O₂ or O₃ as the only co-reactant, all 12 processes of Co, Cu, Ni and W really gave oxides, but it gave the metal in 7. It was off by a mean 122 K (23% of the absolute temperature; +89 K with its sign) in 11 lowest reported temperatures of growth, most of all on the nitrides, against 79 K for guessing their median. In 11 temperatures of decomposition, many only bounds and none on Cu or Ni, it was off by 264 K (51%; +264 K), or 135 K (26%; +84 K) with graphite, against 66 K. Those figures count as 650 °C the 2 that didn't grow below that, and the 7 that didn't decompose (1 with graphite)."], "members": [{"member": "Al(C2H5)3", "note": "Any metal from the precursor by itself grows at this compound face's rates, though it would soon cover the face, so such growth may be false. The precursor's carbon has no sink in the model's main runs, so any that stays shuts the face, and limits the growth by assumption. A lack of deposition by the precursor alone, or a window's upper end, is therefore no sign that it's stable. In the other limit, if its carbon can also become graphite with no barrier, which may be too easy, the precursor alone first goes on depositing at 400 °C in rev-vdW-DF2. Only bare C atoms and chains become graphite, so any other fragments can jam the face, and delay that by over 100 K.", "rev-vdW-DF2": 0.0, "r²SCAN+rVV10": 0.0, "optB88-vdW": 0.0, "RPBE": 0.0}, {"member": "Al(CH3)2Cl and then H2", "note": "Any metal from the precursor by itself grows at this compound face's rates, though it would soon cover the face, so such growth may be false. The precursor's carbon has no sink in the model's main runs, so any that stays shuts the face, and limits the growth by assumption. A lack of deposition by the precursor alone, or a window's upper end, is therefore no sign that it's stable. In the other limit, if its carbon can also become graphite with no barrier, which may be too easy, the precursor alone first goes on depositing at 400 °C in rev-vdW-DF2. Only bare C atoms and chains become graphite, so any other fragments can jam the face, and delay that by over 100 K.", "rev-vdW-DF2": 0.0, "r²SCAN+rVV10": 0.0, "optB88-vdW": 0.0, "RPBE": 0.0}, {"member": "Al(CH3)3", "note": "Any metal from the precursor by itself grows at this compound face's rates, though it would soon cover the face, so such growth may be false. The precursor's carbon has no sink in the model's main runs, so any that stays shuts the face, and limits the growth by assumption. A lack of deposition by the precursor alone, or a window's upper end, is therefore no sign that it's stable. In the other limit, if its carbon can also become graphite with no barrier, which may be too easy, the precursor alone first goes on depositing at 400 °C in rev-vdW-DF2. Only bare C atoms and chains become graphite, so any other fragments can jam the face, and delay that by over 100 K.", "rev-vdW-DF2": 0.0, "r²SCAN+rVV10": 0.0, "optB88-vdW": 0.0, "RPBE": 0.0}, {"member": "Al(CH3)3 and then H2", "note": "Any metal from the precursor by itself grows at this compound face's rates, though it would soon cover the face, so such growth may be false. The precursor's carbon has no sink in the model's main runs, so any that stays shuts the face, and limits the growth by assumption. A lack of deposition by the precursor alone, or a window's upper end, is therefore no sign that it's stable. In the other limit, if its carbon can also become graphite with no barrier, which may be too easy, the precursor alone first goes on depositing at 400 °C in rev-vdW-DF2. Only bare C atoms and chains become graphite, so any other fragments can jam the face, and delay that by over 100 K.", "rev-vdW-DF2": 0.0, "r²SCAN+rVV10": 0.0, "optB88-vdW": 0.0, "RPBE": 0.0}, {"member": "Al(CH3CH(CH2)CH3)3", "note": "Any metal from the precursor by itself grows at this compound face's rates, though it would soon cover the face, so such growth may be false. The precursor's carbon has no sink in the model's main runs, so any that stays shuts the face, and limits the growth by assumption. A lack of deposition by the precursor alone, or a window's upper end, is therefore no sign that it's stable. In the other limit, if its carbon can also become graphite with no barrier, which may be too easy, the precursor alone first goes on depositing at 400 °C in rev-vdW-DF2. Only bare C atoms and chains become graphite, so any other fragments can jam the face, and delay that by over 100 K.", "rev-vdW-DF2": 0.0, "r²SCAN+rVV10": 0.0, "optB88-vdW": 0.0, "RPBE": 0.0}, {"member": "Al(N(CH3)2)3 and then H2", "note": "Any metal from the precursor by itself grows at this compound face's rates, though it would soon cover the face, so such growth may be false. The precursor's carbon has no sink in the model's main runs, so any that stays shuts the face, and limits the growth by assumption. A lack of deposition by the precursor alone, or a window's upper end, is therefore no sign that it's stable. In the other limit, if its carbon can also become graphite with no barrier, which may be too easy, the precursor alone first goes on depositing at 400 °C in rev-vdW-DF2. Only bare C atoms and chains become graphite, so any other fragments can jam the face, and delay that by over 100 K. At 300 °C in rev-vdW-DF2; 350 °C in optB88-vdW the cycles don't settle, but swing, and their mean is given. Such swings need the model's uniform layer, and may not be real. In rev-vdW-DF2 at 300 °C a dose converts or removes nearly all of the main solid in the one layer within reach, so with a deeper reach it might go on.", "rev-vdW-DF2": 0.0, "r²SCAN+rVV10": 0.0, "optB88-vdW": 0.0, "RPBE": 0.0}, {"member": "AlCl3 and then H2", "note": "Any metal from the precursor by itself grows at this compound face's rates, though it would soon cover the face, so such growth may be false. The precursor's carbon has no sink in the model's main runs, so any that stays shuts the face, and limits the growth by assumption. A lack of deposition by the precursor alone, or a window's upper end, is therefore no sign that it's stable. In the other limit, if its carbon can also become graphite with no barrier, which may be too easy, the precursor alone first goes on depositing at 400 °C in rev-vdW-DF2. Only bare C atoms and chains become graphite, so any other fragments can jam the face, and delay that by over 100 K. No calculated solid limits how fast AlHCl2 can leave, so that volatility is assumed. Growth counts as self-limited at 425 °C in r²SCAN+rVV10, though it's unlimited at a lower temperature. Only thresholds tell the two apart, so it may still rise in step with the dose.", "rev-vdW-DF2": 0.0, "r²SCAN+rVV10": 0.0, "optB88-vdW": 0.0, "RPBE": 0.0}, {"member": "AlH(CH3)2", "note": "Any metal from the precursor by itself grows at this compound face's rates, though it would soon cover the face, so such growth may be false. The precursor's carbon has no sink in the model's main runs, so any that stays shuts the face, and limits the growth by assumption. A lack of deposition by the precursor alone, or a window's upper end, is therefore no sign that it's stable. In the other limit, if its carbon can also become graphite with no barrier, which may be too easy, the precursor alone first goes on depositing at 400 °C in rev-vdW-DF2. Only bare C atoms and chains become graphite, so any other fragments can jam the face, and delay that by over 100 K.", "rev-vdW-DF2": 0.0, "r²SCAN+rVV10": 0.0, "optB88-vdW": 0.0, "RPBE": 0.0}, {"member": "AlH3(N(CH3)3)", "note": "Any metal from the precursor by itself grows at this compound face's rates, though it would soon cover the face, so such growth may be false. The precursor's carbon has no sink in the model's main runs, so any that stays shuts the face, and limits the growth by assumption. A lack of deposition by the precursor alone, or a window's upper end, is therefore no sign that it's stable. In the other limit, if its carbon can also become graphite with no barrier, which may be too easy, the precursor alone first goes on depositing at 400 °C in rev-vdW-DF2. Only bare C atoms and chains become graphite, so any other fragments can jam the face, and delay that by over 100 K. No calculated solid limits how fast AlH3 can leave, so that volatility is assumed.", "rev-vdW-DF2": 0.0, "r²SCAN+rVV10": 0.0, "optB88-vdW": 0.0, "RPBE": 0.0}], "agreement": {"margin": 25.0, "all methods but RPBE": {"on_each_member's_sign": {"agree": 0, "disagree": 0, "too_close_to_tell": 9}, "on_each_pair's_order": {"agree": 0, "disagree": 0, "too_close_to_tell": 36}}, "all methods": {"on_each_member's_sign": {"agree": 0, "disagree": 0, "too_close_to_tell": 9}, "on_each_pair's_order": {"agree": 0, "disagree": 0, "too_close_to_tell": 36}}, "r²SCAN+rVV10 against rev-vdW-DF2": {"on_each_member's_sign": {"agree": 0, "disagree": 0, "too_close_to_tell": 9}, "on_each_pair's_order": {"agree": 0, "disagree": 0, "too_close_to_tell": 36}, "mean_difference": 0.0, "mean_absolute_difference_as_percent_of_the_mean_size": null, "mean_absolute_difference_in_changes_between_members_as_percent_of_their_mean_size": null}, "optB88-vdW against rev-vdW-DF2": {"on_each_member's_sign": {"agree": 0, "disagree": 0, "too_close_to_tell": 9}, "on_each_pair's_order": {"agree": 0, "disagree": 0, "too_close_to_tell": 36}, "mean_difference": 0.0, "mean_absolute_difference_as_percent_of_the_mean_size": null, "mean_absolute_difference_in_changes_between_members_as_percent_of_their_mean_size": null}, "RPBE against rev-vdW-DF2": {"on_each_member's_sign": {"agree": 0, "disagree": 0, "too_close_to_tell": 9}, "on_each_pair's_order": {"agree": 0, "disagree": 0, "too_close_to_tell": 36}, "mean_difference": 0.0, "mean_absolute_difference_as_percent_of_the_mean_size": null, "mean_absolute_difference_in_changes_between_members_as_percent_of_their_mean_size": null}}}]}